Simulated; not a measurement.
{"series": "The Σ41 (540)[001] symmetric tilt boundary in CsCl type crystals", "what_changes": "the crystal", "about": "These values are gathered from the members' own records, and the series may have further members that aren't given here. A pair of members is compared in the methods that have both. The methods disagree on it if two put it in opposite orders, each by more than any stated margin, and it's otherwise too close to tell if one is within that margin. Signs are counted likewise. A percentage is null where the mean size is within the margin. Agreement between methods doesn't show that they're right.", "quantities": [{"quantity": "the boundary's energy, in J/m²", "methods_and_checks": [{"for": ["CoAl"], "about": "DFT at 0 K in the DFT code, on the lowest form that a search with potentials found, but for any that was set aside. The boundary has the crystal's own composition. The parted faces keep the boundary's repeat, with no larger reconstruction, and may keep part of the boundary. A larger repeat or a further search may find a weaker cut. Our energies of conducting compounds' boundaries have no lab check, as we found no usable measurement."}, {"for": ["IrAl", "RhAl", "RuAl"], "about": "DFT at 0 K in the DFT code, on the lowest form that a search with potentials found, but for any that was set aside. r²SCAN relaxed it, and PBEsol and RPBE are single points, scaled to their own bulk volumes. The boundary has the crystal's own composition. The parted faces keep the boundary's repeat, with no larger reconstruction, and may keep part of the boundary. A larger repeat or a further search may find a weaker cut. Our energies of conducting compounds' boundaries have no lab check, as we found no usable measurement."}], "members": [{"member": "CoAl"}, {"member": "IrAl", "note": "Few or none of the search's random starts led straight to this form, so a lower one may well exist. The grains are distorted even in their middles (an atom's neighbours lie up to 0.14 Å from their places), so the two boundaries interact. ", "r²SCAN": 1.273, "PBEsol": 1.229, "RPBE": 1.082}, {"member": "RhAl", "note": "Few or none of the search's random starts led straight to this form, so a lower one may well exist.", "r²SCAN": 1.347, "PBEsol": 1.31, "RPBE": 1.143}, {"member": "RuAl", "note": "Few or none of the search's random starts led straight to this form, so a lower one may well exist. The grains are distorted even in their middles (an atom's neighbours lie up to 0.18 Å from their places), so the two boundaries interact. ", "r²SCAN": 1.415, "PBEsol": 1.401, "RPBE": 1.254}]}, {"quantity": "the work of separation, in J/m²", "methods_and_checks": [{"for": ["CoAl"], "about": "DFT at 0 K in the DFT code, on the lowest form that a search with potentials found, but for any that was set aside. The boundary has the crystal's own composition. The parted faces keep the boundary's repeat, with no larger reconstruction, and may keep part of the boundary. A larger repeat or a further search may find a weaker cut. Our energies of conducting compounds' boundaries have no lab check, as we found no usable measurement."}, {"for": ["IrAl", "RhAl", "RuAl"], "about": "DFT at 0 K in the DFT code, on the lowest form that a search with potentials found, but for any that was set aside. r²SCAN relaxed it, and PBEsol and RPBE are single points, scaled to their own bulk volumes. The boundary has the crystal's own composition. The parted faces keep the boundary's repeat, with no larger reconstruction, and may keep part of the boundary. A larger repeat or a further search may find a weaker cut. Our energies of conducting compounds' boundaries have no lab check, as we found no usable measurement."}], "members": [{"member": "CoAl"}, {"member": "IrAl", "note": "Few or none of the search's random starts led straight to this form, so a lower one may well exist. The grains are distorted even in their middles (an atom's neighbours lie up to 0.14 Å from their places), so the two boundaries interact. ", "r²SCAN": 3.0, "PBEsol": 3.2, "RPBE": 2.45}, {"member": "RhAl", "note": "Few or none of the search's random starts led straight to this form, so a lower one may well exist.", "r²SCAN": 2.9, "PBEsol": 3.08, "RPBE": 2.35}, {"member": "RuAl", "note": "Few or none of the search's random starts led straight to this form, so a lower one may well exist. The grains are distorted even in their middles (an atom's neighbours lie up to 0.18 Å from their places), so the two boundaries interact. ", "r²SCAN": 3.7, "PBEsol": 3.96, "RPBE": 3.13}]}, {"quantity": "the excess volume, in Å³/Å²", "methods_and_checks": [{"for": ["CoAl"], "about": "DFT at 0 K in the DFT code, on the lowest form that a search with potentials found, but for any that was set aside. The boundary has the crystal's own composition. The parted faces keep the boundary's repeat, with no larger reconstruction, and may keep part of the boundary. A larger repeat or a further search may find a weaker cut. Our energies of conducting compounds' boundaries have no lab check, as we found no usable measurement."}, {"for": ["IrAl", "RhAl", "RuAl"], "about": "DFT at 0 K in the DFT code, on the lowest form that a search with potentials found, but for any that was set aside. r²SCAN relaxed it, and PBEsol and RPBE are single points, scaled to their own bulk volumes. The boundary has the crystal's own composition. The parted faces keep the boundary's repeat, with no larger reconstruction, and may keep part of the boundary. A larger repeat or a further search may find a weaker cut. Our energies of conducting compounds' boundaries have no lab check, as we found no usable measurement."}], "members": [{"member": "CoAl"}, {"member": "IrAl", "note": "Few or none of the search's random starts led straight to this form, so a lower one may well exist. The grains are distorted even in their middles (an atom's neighbours lie up to 0.14 Å from their places), so the two boundaries interact. ", "r²SCAN": 0.34}, {"member": "RhAl", "note": "Few or none of the search's random starts led straight to this form, so a lower one may well exist.", "r²SCAN": 0.32}, {"member": "RuAl", "note": "Few or none of the search's random starts led straight to this form, so a lower one may well exist. The grains are distorted even in their middles (an atom's neighbours lie up to 0.18 Å from their places), so the two boundaries interact. ", "r²SCAN": 0.26}]}]}